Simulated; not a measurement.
{"formula": "Sb2Po2Se", "space_group": "R-3m", "property": "plasma frequency and Fermi velocity", "method": {"name": "r²SCAN+rVV10", "program": "The DFT code and BoltzTraP2 26.3.1", "known_error": "In our tests on 28 metals, its plasma frequencies missed the measured ones by 13% in the median and were mostly too high, most of all in the magnets Fe and FeSn, at 1.7 and 2.6 times the measured."}, "notes": ["The remaining notes are on the crystal's structure and ground state.", "Nearly all the compounds of Po from which the hull is built are copies of like elements' compounds, so a missing competing phase is likelier than usual."], "caution": "Some of these results are doubtful; see the notes after them.", "structure": {"cell": {"a": 4.275, "c": 30.493}, "sites": [["Sb", "6c", 0, 0, 0.3906], ["Po", "6c", 0, 0, 0.2167], ["Se", "3a", 0, 0, 0]], "relaxed_in": "r²SCAN+rVV10", "starting_structure": "a guess, made by putting other elements into another crystal's structure, with its cell estimated from like compounds, by learned potentials and a fit to DFT's volumes"}, "values": {"plasma_frequency_eV": null, "rms_fermi_velocity_1e5_m_per_s": null, "resistivity_times_mean_free_path_1e-16_ohm_m2": null}, "ground_state": {"method": "r²SCAN+rVV10", "program": "dft", "energy_above_hull_meV_per_atom": 0, "magnetic_order": "none"}, "notes_on_the_results": {"notes": ["The sums over the Fermi surface are at 300 K, without spin–orbit coupling. The plasma frequency is Drude's, unscreened. All electrons are taken to have one mean free path λ, which isn't calculated. Correlations that make electrons heavier are left out. The figures below failed a check, so they are only a guide, and aren't given as values.", "The plasma frequency is 0.20 eV in the ab plane and 0.17 along c, with a root mean square of 0.19. The root-mean-square velocity is 5.17 × 10⁵ m/s. On their own k-mesh, these sums have 0.002 states per eV and atom at the Fermi level.", "The resistivity times λ is 7400 × 10⁻¹⁶ Ω m² in the ab plane and 8900 along c, with a harmonic mean of 7800. A product of over 999 isn't given as a value, since it is only rough, and the k-mesh's noise can make it far too low.", "With under 0.02 states per eV and atom at the Fermi level the sums are unsure, since the k-meshes may miss or misjudge such small pockets of carriers. The valence and conduction bands overlap by next to nothing, if at all, so the number of carriers depends strongly on the temperature.", "These figures aren't settled: between the two densest k-meshes that were used, the lowest, the middle and the highest plasma frequency differ by 0.02, 0.01 and 0.01 eV, and their root mean square by 8%.", "A plasma frequency under 0.2 eV may be mostly the k-mesh's noise.", "These figures fail our check of the slopes at some points, where the interpolated ones are about 20% too shallow.", "The remaining notes are on the crystal's structure and ground state.", "The ground state's bands, in r²SCAN+rVV10, touch or overlap only slightly, and that functional can close a real gap."]}, "run_times": {"this_property": ["r²SCAN+rVV10 single point with band energies, 2 runs (5 atoms, 169 k-points): 29 s (bands at 144 k-points) and 31 s (bands at 66 k-points) on 4 vCPUs (Intel Xeon).", "r²SCAN+rVV10 single point with band energies, 18 runs (5 atoms, 169 k-points): from 14 s (bands at 320 k-points) to 2.6 min (bands at 2,827 k-points) on 16 vCPUs, summing to 19 min.", "BoltzTraP2, band interpolation and Boltzmann transport, 5 runs (5 atoms, 2 bands): from 2 s (66 irreducible k-points) to 43 s (2,520 irreducible k-points) on 4 vCPUs (AMD EPYC), summing to 61 s.", "BoltzTraP2, band interpolation and Boltzmann transport, 2 runs (5 atoms, 2 bands): 3.1 min (7,595 irreducible k-points) and 23 min (16,965 irreducible k-points) on 32 vCPUs.", "Together these used 19 vCPU-hours."]}}